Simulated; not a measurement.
{"formula": "Sr4Hf3IrO12", "space_group": "P-1", "property": "plasma frequency and Fermi velocity", "method": {"name": "r²SCAN", "program": "The DFT code and BoltzTraP2 26.3.1", "known_error": "In our tests on 28 metals, its plasma frequencies missed the measured ones by 13% in the median and were mostly too high, most of all in the magnets Fe and FeSn, at 1.7 and 2.6 times the measured."}, "notes": ["BoltzTraP2 interpolated the bands from 1028 irreducible k-points. The sums over the Fermi surface are at 300 K, without spin–orbit coupling. The plasma frequency is Drude's, unscreened. All electrons are taken to have one mean free path λ, which isn't calculated. Correlations that make electrons heavier are left out.", "These are the figures of the magnetic order that is given, and can change much with that order.", "The remaining notes are on the crystal's structure and ground state.", "Without a U, r²SCAN can turn an insulating oxide or halide with moments into a metal.", "The magnetic orders were compared without spin–orbit coupling, which is strong on Ir, and can change which is lowest.", "r²SCAN can give a metal moments that are too large, or that the real one lacks, and can choose the wrong order."], "caution": "Some of these results are doubtful; see the notes after them.", "structure": {"cell": {"a": 5.724, "b": 5.728, "c": 8.111, "alpha": 89.91, "beta": 90.11, "gamma": 90.4}, "sites": [["Sr", "2i", 0.0231, 0.5016, 0.2571], ["Sr", "2i", 0.4819, 0.0042, 0.7439], ["Hf", "1a", 0, 0, 0], ["Hf", "1b", 0, 0, 0.5], ["Hf", "1e", 0.5, 0.5, 0], ["Ir", "1h", 0.5, 0.5, 0.5], ["O", "2i", 0.0055, 0.9402, 0.7496], ["O", "2i", 0.2062, 0.2945, 0.9677], ["O", "2i", 0.2387, 0.2722, 0.531], ["O", "2i", 0.2681, 0.7661, 0.4714], ["O", "2i", 0.2946, 0.7943, 0.028], ["O", "2i", 0.4876, 0.4422, 0.2545]], "relaxed_in": "r²SCAN", "starting_structure": "a guess, made by putting other elements into another crystal's structure, and relaxing or resizing it with learned potentials"}, "values": {"plasma_frequency_eV": 0.4, "rms_fermi_velocity_1e5_m_per_s": 1.0, "resistivity_times_mean_free_path_1e-16_ohm_m2": 340, "lowest_plasma_frequency_eV": 0.29, "highest_plasma_frequency_eV": 0.47, "resistivity_times_mean_free_path_along_best_axis_1e-16_ohm_m2": 252, "resistivity_times_mean_free_path_along_worst_axis_1e-16_ohm_m2": 623, "spin_polarisation_of_current_percent": -100}, "ground_state": {"method": "r²SCAN", "program": "dft", "energy_above_hull_meV_per_atom": 10, "magnetic_order": "ferromagnetic", "kind_of_order_is_decided_in_this_method": false}, "notes_on_the_results": {"notes": ["The plasma frequency is 0.47 eV at 23° from [11−1], 0.42 at 20° from [101] and 0.29 at 7° from [1−10], with a root mean square of 0.40.", "The resistivity times λ is 252 × 10⁻¹⁶ Ω m² at 13° from [11−1], 308 at 15° from [111] and 623 at 10° from [1−10], with a harmonic mean of 340.", "The mean plasma frequency is 0.01 eV for the majority spin and 0.40 eV for the minority spin, which add in squares. In these sums the two spins have 0.00 and 0.08 states per eV and atom. With one relaxation time, the current's spin polarisation is 100%, in favour of the minority spin.", "In this method it has few carriers, whose number rests on a slight overlap of the bands, so these figures are only rough.", "The remaining notes are on the crystal's structure and ground state.", "The magnetic order is undecided, since the lowest states are too close to rank with confidence.", "Spin–orbit coupling takes the ground state's density of states at the Fermi level from 0.09 to 0.11 per eV per atom.", "Spin–orbit coupling takes the ground state's largest spin moment from 0.47 to 0.27 μB."]}, "run_times": {"this_property": ["r²SCAN single point with band energies, 6 runs (20 atoms, 360 k-points, spin-polarised): from 2.1 min to 3.0 min (both of those: bands at 320 k-points) on 16 vCPUs (AMD EPYC), summing to 14 min.", "BoltzTraP2, band interpolation and Boltzmann transport, 3 runs (20 atoms, 5 bands): from 3 s (132 irreducible k-points) to 5 s (1,028 irreducible k-points) on 4 vCPUs, summing to 11 s.", "Together these used 3.7 vCPU-hours."]}}